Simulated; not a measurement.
{"material": "P-3m1 PtS₂(0001) on P6₃mc CdS(10-10)", "family": "junctions of semiconductors and insulators", "design": {"substrate": "CdS", "film": "PtS2", "fit": 1}, "method": "One abrupt interface between two stoichiometric slabs in vacuum, at 0 K, with the film strained to the substrate. Indices are on the axes of each space group's standard setting. Each crystal was relaxed beforehand in r²SCAN+rVV10 in VASP. The learned potential PET-MAD ranked its faces and endings, and with D3 chose the arrangement, and but for magnetic metals and some other magnets set the film's thinning and inner displacements and each slab's far face, which DFT holds as they are. r²SCAN+rVV10 in our DFT code (PAW, 480 eV, dipole correction) relaxed up to 6 Å on each side of the interface, and the same atoms of each slab alone, for up to three pairs of endings. The values are those of the pair with the highest work of separation less the cost of its two cuts, which is the potential's less what the bare slabs gain in DFT. Band edges are those of the unstrained bulk crystals in HSE06, plus any spin–orbit shift from r²SCAN in VASP, lined up by the atoms' potentials in each slab's middle, and followed to the interface along any field there.", "check_against_measurements": {"summary": "The valence offsets were compared with published measurements on 103 pairs, whatever face was measured, and the conduction offsets on 40, many of them derived from measured gaps. They were 0.91 and 0.93 eV off (root mean square). Half of the valence offsets were within 0.38 eV, but 19 missed by over 1 eV, and the worst by 3.9 eV. Sorted afterwards, those with a face that is said to be made neutral by a partly filled plane, or with a warning of a field, did no better than predicting no change, and those with a gap of over 6 eV were about 1.2 eV off. The work and the dipole are unchecked. About a fifth of the library was added after this comparison: most of its magnets, ordered alloys and semimetals, every crystal of over 24 atoms, and those with Pr, Nd or a noble gas.", "properties": {"valence offset": {"bar": "missed, with a mean error in a change of 0.92 eV, against a bar of 0.35 and 1.76 for predicting no change", "least_change_taken_as_resolved": "0.95 eV"}, "conduction offset": {"bar": "missed, with a mean error in a change of 0.70 eV, against a bar of 0.35 and 1.42 for predicting no change", "least_change_taken_as_resolved": "0.95 eV"}}}, "warnings": ["Nothing tests how far the two crystals would react in time, or whether this interface could be grown. Other faces, endings or oxygen contents can give very different values."], "substrate": {"formula": "CdS", "space_group": "P6_3mc", "lattice_lengths_A": [4.149, 4.149, 6.761], "face": "(10-10)", "cells_in_the_ending": 1, "outer_planes_before_relaxing": "CdS, CdS at 1.2 Å", "on_the_relaxed_bare_face": "each element's outermost atom lies at a depth of 0.0 Å for S and 0.8 Å for Cd", "hse06_gap_eV": 2.19, "r2scan_rvv10_gap_without_spin_orbit_coupling_eV": 1.59, "spin_orbit_coupling_included": true, "bare_ionisation_energy_eV": 6.74, "bare_electron_affinity_eV": 4.55}, "film": {"formula": "PtS2", "space_group": "P-3m1", "lattice_lengths_A": [3.556, 3.556, 5.094], "face": "(0001)", "cells_in_the_ending": 1, "outer_planes_before_relaxing": "S, Pt at 1.2 Å, S at 2.5 Å", "on_the_relaxed_bare_face": "each element's outermost atom lies at a depth of 0.0 Å for S and 1.3 Å for Pt", "note": "The lattice lengths are the unstrained crystal's, and the bare levels the strained film's.", "hse06_gap_eV": 1.2, "r2scan_rvv10_gap_without_spin_orbit_coupling_eV": 0.73, "spin_orbit_coupling_included": true, "bare_ionisation_energy_eV": 5.94, "bare_electron_affinity_eV": 4.74}, "fit": "8 cells of PtS₂(0001) on 3 of CdS(10-10), with [11-20] along [0001], in 84.2 Å² and 192 atoms; the film is strained by +1.1% and −4.9% in the plane and +3.3% along its normal", "values": {"valence_offset_eV": 0.52, "conduction_offset_eV": -0.47, "work_of_separation_J_per_m2": 0.28, "shortest_distance_across_A": 3.02, "interface_dipole_eV": -0.28, "alignment": "straddling (type I), with the lower conduction edge in PtS₂ and the higher valence edge in PtS₂"}, "standard_errors": {}, "definitions": {"valence_offset_eV": "The film's valence edge less the substrate's.", "conduction_offset_eV": "The film's conduction edge less the substrate's.", "work_of_separation_J_per_m2": "The energy to part the interface into two relaxed slabs, with the film still strained.", "shortest_distance_across_A": "The shortest distance between an atom of the substrate and one of the film.", "interface_dipole_eV": "How far joining raises the film's levels against the substrate's, from where a common vacuum level puts them."}, "search": ["the learned potential PET-MAD, with D3's dispersion, relaxed 32 placings, and has a work of separation of 0.32 J/m² for this one", "CdS ends, before relaxing and in one cell of its face, in CdS, CdS at 1.2 Å", "PtS₂ ends, before relaxing and in one cell of its face, in S, Pt at 1.2 Å, S at 2.5 Å"], "other_endings": [], "bonding": "shortest distance across 3.02 Å (S–S, the film's atom first); contacts within 1.17 times their covalent radii and 0.7 Å of both atoms' shortest: none", "structure": {"cell_A": [[0.0, 6.761, 0.0], [-12.448, 0.0, 0.0], [0.0, 0.0, 60.48]], "symbols": "Cd S Cd S Cd S Cd S Cd S Cd S Cd S Cd S Cd S Cd S Cd S Cd S Cd S Cd S Cd S Cd S Cd S Cd S Cd S Cd S Cd S Cd S Cd S Cd S Cd S Cd S Cd S Cd S Cd S Cd S Cd S Cd S Cd S Cd S Cd S Cd S S Pt S S Pt S S Pt S S Pt S S Pt S S Pt S S Pt S S Pt S S Pt S S Pt S S Pt S S Pt S S Pt S S Pt S S Pt S S Pt S S Pt S S Pt S S Pt S S Pt S S Pt S S Pt S S Pt S S Pt S S Pt S S Pt S S Pt S S Pt S S Pt S S Pt S S Pt S S Pt S S Pt S S Pt S S Pt S S Pt S S Pt S S Pt S S Pt S S Pt S", "substrate_atoms": 72, "positions_from_the_learned_potential_A": [[-6.22, 6.3, 8.21], [-6.22, 4.02, 7.45], [-8.3, 3.36, 8.69], [-8.3, 0.77, 8.84], [-4.15, 6.71, 11.26], [-4.15, 4.18, 11.16], [-6.22, 3.38, 12.39], [-6.22, 0.84, 12.39], [-6.22, 0.0, 14.78], [-6.22, 4.22, 14.78], [-8.3, 3.38, 15.98], [-8.3, 0.84, 15.98], [-4.15, 0.0, 18.38], [-4.15, 4.22, 18.38], [-6.22, 3.38, 19.57], [-6.22, 0.84, 19.57], [-6.22, 0.0, 21.97], [-6.22, 4.22, 21.97], [-8.29, 3.4, 23.19], [-8.31, 0.85, 23.11], [-4.15, 0.05, 25.56], [-4.15, 4.22, 25.59], [-6.2, 3.22, 26.65], [-6.26, 0.77, 26.63], [-2.07, 6.3, 8.21], [-2.07, 4.02, 7.45], [-4.15, 3.36, 8.69], [-4.15, 0.77, 8.84], [-12.45, 6.71, 11.26], [-12.45, 4.18, 11.16], [-2.07, 3.38, 12.39], [-2.07, 0.84, 12.39], [-2.07, 0.0, 14.78], [-2.07, 4.22, 14.78], [-4.15, 3.38, 15.98], [-4.15, 0.84, 15.98], [-0.0, 0.0, 18.38], [-0.0, 4.22, 18.38], [-2.07, 3.38, 19.57], [-2.07, 0.84, 19.57], [-2.07, 0.0, 21.97], [-2.07, 4.22, 21.97], [-4.16, 3.39, 23.18], [-4.14, 0.84, 23.12], [-12.41, 6.75, 25.54], [-12.43, 4.17, 25.55], [-2.07, 3.05, 26.32], [-2.04, 0.66, 26.72], [-10.37, 6.3, 8.21], [-10.37, 4.02, 7.45], [-12.45, 3.36, 8.69], [-12.45, 0.77, 8.84], [-8.3, 6.71, 11.26], [-8.3, 4.18, 11.16], [-10.37, 3.38, 12.39], [-10.37, 0.84, 12.39], [-10.37, 0.0, 14.78], [-10.37, 4.22, 14.78], [-12.45, 3.38, 15.98], [-12.45, 0.84, 15.98], [-8.3, 0.0, 18.38], [-8.3, 4.22, 18.38], [-10.37, 3.38, 19.57], [-10.37, 0.84, 19.57], [-10.37, 0.0, 21.97], [-10.37, 4.22, 21.97], [-12.45, 3.37, 23.13], [-12.44, 0.83, 23.13], [-8.35, 0.03, 25.52], [-8.29, 4.21, 25.62], [-10.37, 3.05, 26.41], [-10.37, 0.65, 26.81], [-9.54, 3.67, 53.03], [-10.62, 1.98, 51.75], [-8.59, 1.98, 50.49], [-9.72, 3.67, 47.8], [-10.79, 1.98, 46.53], [-8.75, 1.98, 45.26], [-9.72, 3.67, 42.54], [-10.79, 1.98, 41.27], [-8.75, 1.98, 40.0], [-9.72, 3.67, 37.28], [-10.79, 1.98, 36.01], [-8.75, 1.98, 34.74], [-9.88, 3.68, 32.0], [-10.97, 1.99, 30.74], [-8.92, 2.0, 29.48], [-6.42, 1.98, 53.03], [-7.5, 0.29, 51.75], [-5.47, 0.29, 50.49], [-6.6, 1.98, 47.8], [-7.68, 0.29, 46.53], [-5.64, 0.29, 45.26], [-6.6, 1.98, 42.54], [-7.68, 0.29, 41.27], [-5.64, 0.29, 40.0], [-6.6, 1.98, 37.28], [-7.68, 0.29, 36.01], [-5.64, 0.29, 34.74], [-6.8, 1.99, 32.04], [-7.85, 0.3, 30.76], [-5.79, 0.28, 29.56], [-9.54, 0.29, 53.03], [-10.62, 5.36, 51.75], [-8.59, 5.36, 50.49], [-9.72, 0.29, 47.8], [-10.79, 5.36, 46.53], [-8.75, 5.36, 45.26], [-9.72, 0.29, 42.54], [-10.79, 5.36, 41.27], [-8.75, 5.36, 40.0], [-9.72, 0.29, 37.28], [-10.79, 5.36, 36.01], [-8.75, 5.36, 34.74], [-9.9, 0.3, 32.0], [-10.97, 5.37, 30.73], [-8.93, 5.37, 29.46], [-6.42, 5.36, 53.03], [-7.5, 3.67, 51.75], [-5.47, 3.67, 50.49], [-6.6, 5.36, 47.8], [-7.68, 3.67, 46.53], [-5.64, 3.67, 45.26], [-6.6, 5.36, 42.54], [-7.68, 3.67, 41.27], [-5.64, 3.67, 40.0], [-6.6, 5.36, 37.28], [-7.68, 3.67, 36.01], [-5.64, 3.67, 34.74], [-6.78, 5.37, 32.03], [-7.87, 3.68, 30.75], [-5.83, 3.67, 29.49], [-3.31, 3.67, 53.03], [-4.39, 1.98, 51.75], [-2.36, 1.98, 50.49], [-3.49, 3.67, 47.8], [-4.57, 1.98, 46.53], [-2.53, 1.98, 45.26], [-3.49, 3.67, 42.54], [-4.57, 1.98, 41.27], [-2.53, 1.98, 40.0], [-3.49, 3.67, 37.28], [-4.57, 1.98, 36.01], [-2.53, 1.98, 34.74], [-3.62, 3.67, 32.07], [-4.74, 1.99, 30.8], [-2.73, 2.0, 29.54], [-0.2, 1.98, 53.03], [-1.28, 0.29, 51.75], [-11.7, 0.29, 50.49], [-0.38, 1.98, 47.8], [-1.45, 0.29, 46.53], [-11.86, 0.29, 45.26], [-0.38, 1.98, 42.54], [-1.45, 0.29, 41.27], [-11.86, 0.29, 40.0], [-0.38, 1.98, 37.28], [-1.45, 0.29, 36.01], [-11.86, 0.29, 34.74], [-0.53, 1.99, 32.02], [-1.63, 0.3, 30.78], [-12.09, 0.3, 29.49], [-3.31, 0.29, 53.03], [-4.39, 5.36, 51.75], [-2.36, 5.36, 50.49], [-3.49, 0.29, 47.8], [-4.57, 5.36, 46.53], [-2.53, 5.36, 45.26], [-3.49, 0.29, 42.54], [-4.57, 5.36, 41.27], [-2.53, 5.36, 40.0], [-3.49, 0.29, 37.28], [-4.57, 5.36, 36.01], [-2.53, 5.36, 34.74], [-3.68, 0.3, 32.05], [-4.73, 5.36, 30.8], [-2.71, 5.37, 29.51], [-0.2, 5.36, 53.03], [-1.28, 3.67, 51.75], [-11.7, 3.67, 50.49], [-0.38, 5.36, 47.8], [-1.45, 3.67, 46.53], [-11.86, 3.67, 45.26], [-0.38, 5.36, 42.54], [-1.45, 3.67, 41.27], [-11.86, 3.67, 40.0], [-0.38, 5.36, 37.28], [-1.45, 3.67, 36.01], [-11.86, 3.67, 34.74], [-0.53, 5.38, 32.02], [-1.63, 3.68, 30.78], [-12.04, 3.67, 29.46]], "relaxed_positions_A": [[-6.22, 6.3, 8.21], [-6.22, 4.02, 7.45], [-8.3, 3.36, 8.69], [-8.3, 0.77, 8.84], [-4.15, 6.71, 11.26], [-4.15, 4.18, 11.16], [-6.22, 3.38, 12.39], [-6.22, 0.84, 12.39], [-6.22, 0.0, 14.78], [-6.22, 4.22, 14.78], [-8.3, 3.38, 15.98], [-8.3, 0.84, 15.98], [-4.15, 0.0, 18.38], [-4.15, 4.22, 18.38], [-6.22, 3.38, 19.57], [-6.22, 0.84, 19.57], [-6.22, 0.0, 21.97], [-6.22, 4.22, 21.97], [-8.29, 3.39, 23.17], [-8.31, 0.85, 23.12], [-4.13, 0.04, 25.55], [-4.13, 4.23, 25.58], [-6.21, 3.21, 26.55], [-6.26, 0.77, 26.63], [-2.07, 6.3, 8.21], [-2.07, 4.02, 7.45], [-4.15, 3.36, 8.69], [-4.15, 0.77, 8.84], [-12.45, 6.71, 11.26], [-12.45, 4.18, 11.16], [-2.07, 3.38, 12.39], [-2.07, 0.84, 12.39], [-2.07, 0.0, 14.78], [-2.07, 4.22, 14.78], [-4.15, 3.38, 15.98], [-4.15, 0.84, 15.98], [0.0, 0.0, 18.38], [0.0, 4.22, 18.38], [-2.07, 3.38, 19.57], [-2.07, 0.84, 19.57], [-2.07, 0.0, 21.97], [-2.07, 4.22, 21.97], [-4.16, 3.38, 23.15], [-4.14, 0.85, 23.13], [-12.41, 6.74, 25.54], [-12.43, 4.17, 25.55], [-2.06, 3.03, 26.29], [-2.04, 0.65, 26.75], [-10.37, 6.3, 8.21], [-10.37, 4.02, 7.45], [-12.45, 3.36, 8.69], [-12.45, 0.77, 8.84], [-8.3, 6.71, 11.26], [-8.3, 4.18, 11.16], [-10.37, 3.38, 12.39], [-10.37, 0.84, 12.39], [-10.37, 0.0, 14.78], [-10.37, 4.22, 14.78], [-12.45, 3.38, 15.98], [-12.45, 0.84, 15.98], [-8.3, 0.0, 18.38], [-8.3, 4.22, 18.38], [-10.37, 3.38, 19.57], [-10.37, 0.84, 19.57], [-10.37, 0.0, 21.97], [-10.37, 4.22, 21.97], [-12.44, 3.36, 23.12], [-12.44, 0.83, 23.14], [-8.35, 0.03, 25.52], [-8.31, 4.21, 25.61], [-10.37, 3.04, 26.39], [-10.38, 0.65, 26.84], [-9.52, 3.67, 53.09], [-10.6, 1.98, 51.81], [-8.57, 1.98, 50.55], [-9.7, 3.68, 47.86], [-10.77, 1.99, 46.59], [-8.74, 1.98, 45.32], [-9.7, 3.68, 42.6], [-10.77, 1.99, 41.33], [-8.74, 1.98, 40.07], [-9.7, 3.68, 37.34], [-10.77, 1.99, 36.07], [-8.74, 1.98, 34.81], [-9.89, 3.68, 32.01], [-10.97, 1.99, 30.74], [-8.91, 2.01, 29.48], [-6.41, 1.98, 53.09], [-7.49, 0.29, 51.81], [-5.46, 0.29, 50.55], [-6.59, 1.99, 47.86], [-7.66, 0.3, 46.59], [-5.62, 0.29, 45.32], [-6.59, 1.99, 42.6], [-7.66, 0.3, 41.33], [-5.62, 0.29, 40.07], [-6.59, 1.99, 37.34], [-7.66, 0.3, 36.07], [-5.62, 0.29, 34.81], [-6.81, 1.98, 32.06], [-7.86, 0.3, 30.76], [-5.79, 0.27, 29.57], [-9.52, 0.29, 53.09], [-10.6, 5.36, 51.81], [-8.57, 5.36, 50.55], [-9.7, 0.3, 47.86], [-10.77, 5.37, 46.59], [-8.74, 5.36, 45.32], [-9.7, 0.3, 42.6], [-10.77, 5.37, 41.33], [-8.74, 5.36, 40.07], [-9.7, 0.3, 37.34], [-10.77, 5.37, 36.07], [-8.74, 5.36, 34.81], [-9.9, 0.3, 32.0], [-10.97, 5.37, 30.74], [-8.92, 5.36, 29.47], [-6.41, 5.36, 53.09], [-7.49, 3.67, 51.81], [-5.46, 3.67, 50.55], [-6.59, 5.37, 47.86], [-7.66, 3.68, 46.59], [-5.62, 3.67, 45.32], [-6.59, 5.37, 42.6], [-7.66, 3.68, 41.33], [-5.62, 3.67, 40.07], [-6.59, 5.37, 37.34], [-7.66, 3.68, 36.07], [-5.62, 3.67, 34.81], [-6.79, 5.38, 32.06], [-7.86, 3.68, 30.78], [-5.82, 3.67, 29.52], [-3.3, 3.67, 53.09], [-4.38, 1.98, 51.81], [-2.35, 1.98, 50.55], [-3.48, 3.68, 47.86], [-4.55, 1.99, 46.59], [-2.51, 1.98, 45.32], [-3.48, 3.68, 42.6], [-4.55, 1.99, 41.33], [-2.51, 1.98, 40.07], [-3.48, 3.68, 37.34], [-4.55, 1.99, 36.07], [-2.51, 1.98, 34.81], [-3.63, 3.66, 32.09], [-4.75, 1.98, 30.83], [-2.74, 2.01, 29.56], [-0.18, 1.98, 53.09], [-1.26, 0.29, 51.81], [-11.68, 0.29, 50.55], [-0.36, 1.99, 47.86], [-1.44, 0.3, 46.59], [-11.85, 0.29, 45.32], [-0.36, 1.99, 42.6], [-1.44, 0.3, 41.33], [-11.85, 0.29, 40.07], [-0.36, 1.99, 37.34], [-1.44, 0.3, 36.07], [-11.85, 0.29, 34.81], [-0.53, 1.98, 32.04], [-1.63, 0.3, 30.8], [-12.09, 0.3, 29.49], [-3.3, 0.29, 53.09], [-4.38, 5.36, 51.81], [-2.35, 5.36, 50.55], [-3.48, 0.3, 47.86], [-4.55, 5.37, 46.59], [-2.51, 5.36, 45.32], [-3.48, 0.3, 42.6], [-4.55, 5.37, 41.33], [-2.51, 5.36, 40.07], [-3.48, 0.3, 37.34], [-4.55, 5.37, 36.07], [-2.51, 5.36, 34.81], [-3.68, 0.3, 32.08], [-4.74, 5.36, 30.84], [-2.72, 5.36, 29.54], [-0.18, 5.36, 53.09], [-1.26, 3.67, 51.81], [-11.68, 3.67, 50.55], [-0.36, 5.37, 47.86], [-1.44, 3.68, 46.59], [-11.85, 3.67, 45.32], [-0.36, 5.37, 42.6], [-1.44, 3.68, 41.33], [-11.85, 3.67, 40.07], [-0.36, 5.37, 37.34], [-1.44, 3.68, 36.07], [-11.85, 3.67, 34.81], [-0.53, 5.38, 32.03], [-1.63, 3.68, 30.8], [-12.05, 3.68, 29.47]], "largest_force_eV_per_A": 0.038}, "run_times": ["structure search with the learned potential PET-MAD and D3 (192 atoms): 233 s on 16 vCPUs (Intel Xeon).", "r²SCAN+rVV10 potentials and edges of a bulk crystal in our DFT code, 2 runs (3 to 4 atoms): 4 to 5 s each on 16 vCPUs (AMD EPYC, Intel Xeon).", "HSE06 band edges of a bulk crystal in our DFT code, 2 runs (3 to 4 atoms): 6 to 23 s each on 16 vCPUs (Intel Xeon).", "r²SCAN+rVV10 relaxation of a slab in our DFT code, 3 runs (72 to 192 atoms): 80 to 658 s each on 16 vCPUs (AMD EPYC).", "r²SCAN+rVV10 single point of a slab in our DFT code, 3 runs (72 to 192 atoms): 43 to 246 s each on 16 vCPUs (AMD EPYC, Intel Xeon)."]}